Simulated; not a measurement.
{"material": "Fm-3m Pd(110) on Pnma LaYO₃(100)", "family": "metals on semiconductors and insulators", "design": {"substrate": "LaYO3", "film": "Pd", "fit": 1}, "method": "One abrupt interface between two stoichiometric slabs in vacuum, at 0 K, with the film strained to the substrate. Indices are on the axes of each space group's standard setting. Each crystal was relaxed beforehand in r²SCAN+rVV10 in VASP. The learned potential PET-MAD ranked its faces and endings, and with D3 chose the arrangement, and but for magnetic metals and some other magnets set the film's thinning and inner displacements and each slab's far face, which DFT holds as they are. r²SCAN+rVV10 in our DFT code (PAW, 480 eV, dipole correction) relaxed up to 6 Å on each side of the interface, and the same atoms of each slab alone, for up to three pairs of endings. The values are those of the pair with the highest work of separation less the cost of its two cuts, which is the potential's less what the bare slabs gain in DFT. Band edges are those of the unstrained bulk crystals in HSE06, plus any spin–orbit shift from r²SCAN in VASP, lined up by the atoms' potentials in each slab's middle, and followed to the interface along any field there.", "check_against_measurements": {"summary": "The barriers were compared with published measurements on 249 pairs, whatever face was measured and with a pair's two barriers related by its measured gap, and were 0.45 eV off for electrons and 0.53 for holes (root mean square), with the largest misses on wide gaps. Their differences between two substrates under one metal beat predicting none, though for electrons only narrowly without the gaps of over 5 eV, but those between two metals on one substrate didn't: they were 0.44 eV off against 0.38, though 70% of those measured at 0.2 eV or more had the right sign. The works were compared with those of 62 pairs, mostly from liquid drops on ceramics or glass and then raised by 28% (the median by which the solid metals' calculated surface energies exceed their liquids' measured surface tensions), and were 0.76 J/m² too high on average, most of all on nitrides, SiC and diamond, and their differences were worse than predicting none (1.04 against 0.54 J/m²). The dipole is unchecked. Where two metals' barriers were calculated to differ by 0.65 eV or more, the measured difference was typically a third of that, so a ranking of metals is the calculation's, and may not hold in real contacts. The 25 electron barriers that were calculated at 0.6 eV or less, with 1.5 eV or more for holes, were 0.5 eV too low on average. About a fifth of the library was added after this comparison: most of its magnets, ordered alloys and semimetals, every crystal of over 24 atoms, and those with Pr, Nd or a noble gas. Eleven electron barriers with those metals, seven of them Cr's, were then 0.77 eV off, or 0.43 without Cr on BN, which was 2.2 eV too low. Three more were stopped unfinished.", "properties": {"electron barrier": {"bar": "missed, with an error in a change of substrate of 0.63 eV, against a bar of 0.40 and 1.31 for predicting no change", "least_change_taken_as_resolved": "0.65 eV"}, "hole barrier": {"bar": "missed, with an error in a change of substrate of 0.80 eV, against a bar of 0.40 and 1.71 for predicting no change", "least_change_taken_as_resolved": "0.8 eV"}}, "failed": {"a barrier's change between two metals on one substrate": "an error of 0.44 eV, against a bar of 0.40 and 0.38 for predicting no change", "work of separation": "an error in a change of 1.04 J/m², against a bar of 0.45 and 0.54 for predicting no change"}}, "known_limit": "Against measurements of liquid metals on crystals with a gap, this method's works of separation did worse than predicting no change. They are those of ideal, clean faces, and can be many times the measured ones, above all on diamond, SiC and nitrides.", "warnings": ["Nothing tests how far the two crystals would react in time, or whether this interface could be grown. Other faces, endings or oxygen contents can give very different values."], "substrate": {"formula": "LaYO3", "space_group": "Pnma", "lattice_lengths_A": [6.075, 8.487, 5.868], "face": "(100)", "cells_in_the_ending": 1, "outer_planes_before_relaxing": "O₂, LaO at 0.8 Å, Y₂ at 1.2 Å, LaO at 1.5 Å", "on_the_relaxed_bare_face": "each element's outermost atom lies at a depth of 0.0 Å for O, 0.6 Å for La and 0.8 Å for Y", "hse06_gap_eV": 6.36, "r2scan_rvv10_gap_without_spin_orbit_coupling_eV": 4.99, "spin_orbit_coupling_included": true, "bare_ionisation_energy_eV": 6.52, "bare_electron_affinity_eV": 0.17}, "film": {"formula": "Pd", "space_group": "Fm-3m", "lattice_lengths_A": [3.897, 3.897, 3.897], "face": "(110)", "cells_in_the_ending": 1, "outer_planes_before_relaxing": "Pd, Pd at 1.4 Å, Pd at 2.8 Å", "note": "The lattice lengths are the unstrained crystal's, and the bare levels the strained film's.", "bare_work_function_eV": 4.8}, "fit": "9 cells of Pd(110) on 2 of LaYO₃(100), with [1-1-4] along [010], in 99.6 Å² and 201 atoms; the film is strained by +2.7% and +0.4% in the plane and −1.3% along its normal", "values": {"electron_barrier_eV": 3.64, "hole_barrier_eV": 2.72, "work_of_separation_J_per_m2": 1.62, "shortest_distance_across_A": 2.05, "interface_dipole_eV": 1.0}, "standard_errors": {}, "definitions": {"electron_barrier_eV": "The substrate's conduction edge less the Fermi level.", "hole_barrier_eV": "The Fermi level less the substrate's valence edge.", "work_of_separation_J_per_m2": "The energy to part the interface into two relaxed slabs, with the film still strained.", "shortest_distance_across_A": "The shortest distance between an atom of the substrate and one of the film.", "interface_dipole_eV": "How far joining raises the film's levels against the substrate's, from where a common vacuum level puts them."}, "search": ["the learned potential PET-MAD, with D3's dispersion, relaxed 32 placings, and has a work of separation of 1.64 J/m² for this one", "LaYO₃ ends, before relaxing and in one cell of its face, in O₂, LaO at 0.8 Å, Y₂ at 1.2 Å, LaO at 1.5 Å"], "other_endings": [], "bonding": "shortest distance across 2.05 Å (Pd–O, the film's atom first); contacts within 1.17 times their covalent radii and 0.7 Å of both atoms' shortest: Pd–O 5.0 per nm² at 2.05–2.15 Å, Pd–La 2.0 per nm² at 2.76–3.44 Å, Pd–Y 4.0 per nm² at 2.78–3.78 Å", "structure": {"cell_A": [[0.0, 8.487, 0.0], [-11.735, 0.0, 0.0], [0.0, 0.0, 43.2]], "symbols": "O O O La Y Y La O O O O O O La Y Y La O O O O O O La Y Y La O O O O O O La Y Y La O O O O O O La Y Y La O O O O O O La Y Y La O O O O O O La Y Y La O O O O O O La Y Y La O O O O O O La Y Y La O O O O O O La Y Y La O O O O O O La Y Y La O O O O O O La Y Y La O O O Pd Pd Pd Pd Pd Pd Pd Pd Pd Pd Pd Pd Pd Pd Pd Pd Pd Pd Pd Pd Pd Pd Pd Pd Pd Pd Pd Pd Pd Pd Pd Pd Pd Pd Pd Pd Pd Pd Pd Pd Pd Pd Pd Pd Pd Pd Pd Pd Pd Pd Pd Pd Pd Pd Pd Pd Pd Pd Pd Pd Pd Pd Pd Pd Pd Pd Pd Pd Pd Pd Pd Pd Pd Pd Pd Pd Pd Pd Pd Pd Pd", "substrate_atoms": 120, "positions_from_the_learned_potential_A": [[-0.75, 4.11, 6.99], [-0.75, 0.13, 6.99], [-3.59, 2.12, 7.46], [-5.92, 6.36, 7.64], [-2.77, 0.1, 7.85], [-2.77, 4.14, 7.85], [-11.67, 2.12, 7.94], [-2.29, 6.36, 8.06], [-4.6, 4.88, 9.01], [-4.6, 7.86, 9.01], [-1.86, 3.69, 9.72], [-1.86, 0.55, 9.72], [-5.1, 2.12, 10.4], [-3.07, 6.37, 10.48], [-5.84, 0.01, 10.8], [-5.84, 4.23, 10.8], [-2.85, 2.12, 11.16], [-0.72, 6.37, 11.1], [-4.06, 4.83, 12.01], [-4.06, 7.9, 12.01], [-1.13, 3.66, 12.69], [-1.13, 0.59, 12.69], [-3.7, 2.12, 13.5], [-5.77, 6.37, 13.56], [-2.93, 0.0, 13.87], [-2.93, 4.24, 13.87], [-0.09, 2.12, 14.17], [-2.17, 6.37, 14.23], [-4.74, 4.83, 15.04], [-4.74, 7.9, 15.04], [-1.81, 3.66, 15.73], [-1.81, 0.59, 15.73], [-5.1, 2.12, 16.54], [-3.03, 6.37, 16.6], [-5.87, 0.0, 16.9], [-5.87, 4.24, 16.9], [-2.84, 2.12, 17.21], [-0.76, 6.37, 17.27], [-4.06, 4.83, 18.08], [-4.06, 7.9, 18.08], [-1.13, 3.66, 18.76], [-1.13, 0.59, 18.76], [-3.7, 2.12, 19.6], [-5.75, 6.35, 19.69], [-2.94, 0.02, 19.94], [-2.94, 4.24, 19.94], [-0.11, 2.1, 20.26], [-2.24, 6.37, 20.25], [-4.82, 4.73, 21.12], [-4.72, 7.87, 21.21], [-1.7, 3.64, 21.69], [-1.7, 0.62, 21.71], [-5.18, 2.13, 22.71], [-2.92, 6.44, 22.66], [-5.76, 8.46, 23.1], [-5.81, 4.25, 23.12], [-2.89, 2.2, 23.15], [-0.68, 6.37, 22.98], [-3.71, 4.52, 23.76], [-3.61, 8.38, 23.8], [-6.62, 4.11, 6.99], [-6.62, 0.13, 6.99], [-9.45, 2.12, 7.46], [-0.05, 6.36, 7.64], [-8.63, 0.1, 7.85], [-8.63, 4.14, 7.85], [-5.81, 2.12, 7.94], [-8.16, 6.36, 8.06], [-10.47, 4.88, 9.01], [-10.47, 7.86, 9.01], [-7.73, 3.69, 9.72], [-7.73, 0.55, 9.72], [-10.96, 2.12, 10.4], [-8.94, 6.37, 10.48], [-11.71, 0.01, 10.8], [-11.7, 4.23, 10.8], [-8.71, 2.12, 11.16], [-6.59, 6.37, 11.1], [-9.93, 4.83, 12.01], [-9.93, 7.9, 12.01], [-6.99, 3.66, 12.69], [-6.99, 0.59, 12.69], [-9.56, 2.12, 13.5], [-11.64, 6.37, 13.56], [-8.8, 0.0, 13.87], [-8.8, 4.24, 13.87], [-5.96, 2.12, 14.17], [-8.04, 6.37, 14.23], [-10.61, 4.83, 15.04], [-10.61, 7.9, 15.04], [-7.68, 3.66, 15.73], [-7.68, 0.59, 15.73], [-10.97, 2.12, 16.54], [-8.89, 6.37, 16.6], [0.0, 0.0, 16.9], [0.0, 4.24, 16.9], [-8.71, 2.12, 17.21], [-6.63, 6.37, 17.27], [-9.93, 4.83, 18.08], [-9.93, 7.9, 18.08], [-6.99, 3.66, 18.76], [-6.99, 0.59, 18.76], [-9.5, 2.12, 19.62], [-11.67, 6.37, 19.67], [-8.75, 8.47, 19.96], [-8.78, 4.23, 19.93], [-6.0, 2.15, 20.33], [-8.02, 6.35, 20.33], [-10.59, 4.83, 21.1], [-10.64, 7.96, 21.03], [-7.59, 3.7, 21.82], [-7.46, 0.63, 21.74], [-11.11, 2.1, 22.59], [-8.82, 6.2, 22.68], [-11.66, 8.42, 22.92], [-11.71, 4.29, 22.94], [-8.85, 2.07, 23.14], [-6.56, 6.36, 23.31], [-9.68, 4.36, 23.82], [-9.54, 8.19, 23.67], [-0.14, 8.33, 36.21], [-0.79, 2.2, 34.98], [-0.14, 8.33, 33.58], [-0.8, 2.2, 32.24], [-0.14, 8.33, 30.91], [-0.8, 2.21, 29.54], [-0.14, 8.35, 28.28], [-0.79, 2.2, 26.74], [-0.22, 8.32, 25.67], [-2.74, 0.79, 36.21], [-3.4, 3.15, 34.98], [-2.75, 0.79, 33.58], [-3.4, 3.15, 32.24], [-2.75, 0.79, 30.91], [-3.41, 3.13, 29.56], [-2.74, 0.77, 28.2], [-3.36, 3.08, 26.82], [-2.82, 0.62, 25.57], [-1.44, 4.56, 36.21], [-2.09, 6.92, 34.98], [-1.44, 4.56, 33.58], [-2.1, 6.92, 32.24], [-1.45, 4.56, 30.91], [-2.11, 6.91, 29.58], [-1.44, 4.53, 28.23], [-2.1, 6.85, 26.89], [-1.41, 4.55, 25.55], [-5.35, 1.73, 36.21], [-6.0, 4.09, 34.98], [-5.35, 1.73, 33.58], [-6.01, 4.09, 32.24], [-5.36, 1.73, 30.91], [-6.01, 4.1, 29.56], [-5.36, 1.72, 28.19], [-5.98, 4.1, 26.84], [-5.36, 1.78, 25.52], [-4.05, 5.5, 36.21], [-4.7, 7.86, 34.98], [-4.05, 5.51, 33.58], [-4.71, 7.86, 32.24], [-4.06, 5.5, 30.91], [-4.71, 7.86, 29.55], [-4.06, 5.49, 28.22], [-4.75, 7.81, 26.83], [-3.99, 5.41, 25.58], [-7.96, 2.67, 36.21], [-8.61, 5.03, 34.98], [-7.96, 2.68, 33.58], [-8.62, 5.03, 32.24], [-7.97, 2.68, 30.91], [-8.61, 5.05, 29.56], [-7.96, 2.69, 28.24], [-8.61, 5.11, 26.86], [-7.87, 2.75, 25.58], [-6.66, 6.45, 36.21], [-7.31, 0.32, 34.98], [-6.66, 6.45, 33.58], [-7.31, 0.32, 32.24], [-6.66, 6.45, 30.91], [-7.31, 0.31, 29.54], [-6.67, 6.47, 28.14], [-7.31, 0.35, 26.75], [-6.68, 6.42, 25.47], [-10.57, 3.62, 36.21], [-11.22, 5.98, 34.98], [-10.57, 3.62, 33.58], [-11.23, 5.98, 32.24], [-10.58, 3.62, 30.91], [-11.22, 5.97, 29.57], [-10.58, 3.62, 28.21], [-11.24, 5.99, 26.85], [-10.46, 3.69, 25.6], [-9.26, 7.39, 36.21], [-9.92, 1.26, 34.98], [-9.27, 7.39, 33.58], [-9.92, 1.26, 32.24], [-9.27, 7.39, 30.91], [-9.91, 1.27, 29.56], [-9.27, 7.43, 28.19], [-9.93, 1.32, 26.82], [-9.35, 7.5, 25.57]], "relaxed_positions_A": [[-0.75, 4.11, 6.99], [-0.75, 0.13, 6.99], [-3.59, 2.12, 7.46], [-5.92, 6.36, 7.64], [-2.77, 0.1, 7.85], [-2.77, 4.14, 7.85], [-11.67, 2.12, 7.94], [-2.29, 6.36, 8.06], [-4.6, 4.88, 9.01], [-4.6, 7.86, 9.01], [-1.86, 3.69, 9.72], [-1.86, 0.55, 9.72], [-5.1, 2.12, 10.4], [-3.07, 6.37, 10.48], [-5.84, 0.01, 10.8], [-5.84, 4.23, 10.8], [-2.85, 2.12, 11.16], [-0.72, 6.37, 11.1], [-4.06, 4.83, 12.01], [-4.06, 7.9, 12.01], [-1.13, 3.66, 12.69], [-1.13, 0.59, 12.69], [-3.7, 2.12, 13.5], [-5.77, 6.37, 13.56], [-2.93, 0.0, 13.87], [-2.93, 4.24, 13.87], [-0.09, 2.12, 14.17], [-2.17, 6.37, 14.23], [-4.74, 4.83, 15.04], [-4.74, 7.9, 15.04], [-1.81, 3.66, 15.73], [-1.81, 0.59, 15.73], [-5.1, 2.12, 16.54], [-3.03, 6.37, 16.6], [-5.87, 0.0, 16.9], [-5.87, 4.24, 16.9], [-2.84, 2.12, 17.21], [-0.76, 6.37, 17.27], [-4.06, 4.83, 18.08], [-4.06, 7.9, 18.08], [-1.13, 3.66, 18.76], [-1.13, 0.59, 18.76], [-3.7, 2.12, 19.65], [-5.75, 6.35, 19.66], [-2.94, 0.02, 19.94], [-2.94, 4.24, 19.94], [-0.1, 2.11, 20.24], [-2.23, 6.37, 20.26], [-4.81, 4.74, 21.13], [-4.72, 7.89, 21.2], [-1.7, 3.64, 21.7], [-1.71, 0.6, 21.73], [-5.21, 2.14, 22.79], [-2.91, 6.46, 22.65], [-5.77, 8.45, 23.07], [-5.8, 4.28, 23.09], [-2.91, 2.2, 23.14], [-0.67, 6.36, 23.01], [-3.7, 4.53, 23.76], [-3.63, 8.39, 23.8], [-6.62, 4.11, 6.99], [-6.62, 0.13, 6.99], [-9.45, 2.12, 7.46], [-0.05, 6.36, 7.64], [-8.63, 0.1, 7.85], [-8.63, 4.14, 7.85], [-5.81, 2.12, 7.94], [-8.16, 6.36, 8.06], [-10.47, 4.88, 9.01], [-10.47, 7.86, 9.01], [-7.73, 3.69, 9.72], [-7.73, 0.55, 9.72], [-10.96, 2.12, 10.4], [-8.94, 6.37, 10.48], [-11.71, 0.01, 10.8], [-11.7, 4.23, 10.8], [-8.71, 2.12, 11.16], [-6.59, 6.37, 11.1], [-9.93, 4.83, 12.01], [-9.93, 7.9, 12.01], [-6.99, 3.66, 12.69], [-6.99, 0.59, 12.69], [-9.56, 2.12, 13.5], [-11.64, 6.37, 13.56], [-8.8, 0.0, 13.87], [-8.8, 4.24, 13.87], [-5.96, 2.12, 14.17], [-8.04, 6.37, 14.23], [-10.61, 4.83, 15.04], [-10.61, 7.9, 15.04], [-7.68, 3.66, 15.73], [-7.68, 0.59, 15.73], [-10.97, 2.12, 16.54], [-8.89, 6.37, 16.6], [0.0, 0.0, 16.9], [0.0, 4.24, 16.9], [-8.71, 2.12, 17.21], [-6.63, 6.37, 17.27], [-9.93, 4.83, 18.08], [-9.93, 7.9, 18.08], [-6.99, 3.66, 18.76], [-6.99, 0.59, 18.76], [-9.49, 2.12, 19.66], [-11.67, 6.37, 19.65], [-8.76, 8.47, 19.95], [-8.78, 4.24, 19.92], [-6.01, 2.14, 20.31], [-8.01, 6.36, 20.33], [-10.58, 4.82, 21.1], [-10.62, 7.95, 21.05], [-7.58, 3.71, 21.81], [-7.47, 0.62, 21.74], [-11.11, 2.1, 22.59], [-8.84, 6.22, 22.66], [-11.66, 8.42, 22.92], [-11.7, 4.29, 22.92], [-8.86, 2.08, 23.11], [-6.57, 6.37, 23.35], [-9.68, 4.35, 23.81], [-9.54, 8.19, 23.68], [-0.14, 8.33, 36.23], [-0.79, 2.2, 35.0], [-0.14, 8.33, 33.6], [-0.8, 2.2, 32.25], [-0.15, 8.33, 30.93], [-0.8, 2.2, 29.54], [-0.14, 8.34, 28.3], [-0.8, 2.2, 26.75], [-0.21, 8.31, 25.67], [-2.75, 0.79, 36.23], [-3.4, 3.14, 35.0], [-2.75, 0.79, 33.6], [-3.41, 3.15, 32.25], [-2.75, 0.79, 30.93], [-3.41, 3.13, 29.56], [-2.74, 0.77, 28.21], [-3.36, 3.08, 26.83], [-2.82, 0.61, 25.59], [-1.44, 4.56, 36.23], [-2.09, 6.92, 35.0], [-1.44, 4.56, 33.6], [-2.1, 6.92, 32.25], [-1.45, 4.56, 30.93], [-2.11, 6.91, 29.58], [-1.44, 4.53, 28.24], [-2.1, 6.85, 26.89], [-1.41, 4.56, 25.54], [-5.35, 1.73, 36.23], [-6.01, 4.09, 35.0], [-5.36, 1.73, 33.6], [-6.01, 4.09, 32.25], [-5.36, 1.73, 30.93], [-6.01, 4.1, 29.57], [-5.36, 1.71, 28.2], [-5.99, 4.09, 26.85], [-5.35, 1.78, 25.51], [-4.05, 5.5, 36.23], [-4.7, 7.86, 35.0], [-4.05, 5.5, 33.6], [-4.71, 7.86, 32.25], [-4.06, 5.5, 30.93], [-4.72, 7.85, 29.56], [-4.06, 5.49, 28.23], [-4.74, 7.81, 26.84], [-4.01, 5.39, 25.61], [-7.96, 2.67, 36.23], [-8.61, 5.03, 35.0], [-7.96, 2.67, 33.6], [-8.62, 5.03, 32.25], [-7.97, 2.67, 30.93], [-8.61, 5.05, 29.57], [-7.96, 2.69, 28.27], [-8.61, 5.09, 26.86], [-7.89, 2.72, 25.61], [-6.66, 6.44, 36.23], [-7.31, 0.32, 35.0], [-6.66, 6.45, 33.6], [-7.32, 0.32, 32.25], [-6.67, 6.44, 30.93], [-7.31, 0.31, 29.55], [-6.67, 6.46, 28.15], [-7.31, 0.34, 26.78], [-6.67, 6.42, 25.49], [-10.57, 3.62, 36.23], [-11.22, 5.97, 35.0], [-10.57, 3.62, 33.6], [-11.23, 5.97, 32.25], [-10.58, 3.62, 30.93], [-11.22, 5.97, 29.57], [-10.58, 3.62, 28.22], [-11.23, 5.98, 26.86], [-10.47, 3.69, 25.61], [-9.27, 7.39, 36.23], [-9.92, 1.26, 35.0], [-9.27, 7.39, 33.6], [-9.92, 1.26, 32.25], [-9.27, 7.39, 30.93], [-9.92, 1.27, 29.57], [-9.27, 7.41, 28.2], [-9.93, 1.31, 26.85], [-9.34, 7.51, 25.6]], "largest_force_eV_per_A": 0.044}, "run_times": ["structure search with the learned potential PET-MAD and D3 (201 atoms): 342 s on 16 vCPUs (AMD EPYC).", "r²SCAN+rVV10 potentials and edges of a bulk crystal in our DFT code (20 atoms): 8 s on 16 vCPUs (AMD EPYC).", "HSE06 band edges of a bulk crystal in our DFT code (20 atoms): 29 s on 60 vCPUs (AMD EPYC).", "r²SCAN+rVV10 relaxation of a slab in our DFT code, 3 runs (81 to 201 atoms): 57 to 845 s each on 16 vCPUs (AMD EPYC, Intel Xeon).", "r²SCAN+rVV10 single point of a slab in our DFT code (201 atoms): 368 s on 60 vCPUs (AMD EPYC).", "r²SCAN+rVV10 single point of a slab in our DFT code, 2 runs (81 to 120 atoms): 77 to 140 s each on 16 vCPUs (AMD EPYC)."]}